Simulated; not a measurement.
{"formula": "Fr2GeB4O9", "space_group": "C2", "property": "effective masses", "method": {"name": "r²SCAN without spin–orbit coupling or phonons, as the bare bands' conductivity masses, averaged over each edge's carriers at 300 K", "program": "The DFT code and BoltzTraP2 26.3.1"}, "notes": ["A carrier's mass is the harmonic mean over directions.", "The distance to the next band is the least at one k-point, among the states within 0.1 eV of the edge.", "Values are capped at 50 mₑ. A heavier mass is only rough, and the interpolation's noise can make it far too light.", "The remaining notes are on the crystal's structure and ground state.", "Nearly all the compounds of Fr from which the hull is built are copies of like elements' compounds, so a missing competing phase is likelier than usual.", "The gap in r²SCAN is typically 20 to 30% too narrow, by our tests."], "caution": "Some of these results are doubtful; see the notes after them.", "values": {"electron_mass_mₑ": 0.49, "electron_masses_by_direction_mₑ": {"at 20° from the normal to the ab plane": 0.45, "at 20° from a": 0.5, "along b": 0.51}, "electron_density_of_states_mass_mₑ": 0.48, "effective_density_of_conduction_states_at_300_K_per_cm3": 8.3e+18, "conduction_bottom_at": "Γ", "distance_to_the_next_conduction_band_eV": 1.81, "hole_mass_mₑ": 15, "hole_masses_by_direction_mₑ": {"at 2° from the normal to the bc plane": 5.6, "along b": "over 50", "at 2° from c": "over 50"}, "hole_density_of_states_mass_mₑ": 22, "effective_density_of_valence_states_at_300_K_per_cm3": 2.6e+21, "valence_top_at": "Γ", "distance_to_the_next_valence_band_eV": 0.46}, "structure": {"cell": {"a": 9.575, "b": 10.052, "c": 6.835, "beta": 133.55}, "sites": [["Fr", "2a", 0, 0, 0], ["Fr", "2b", 0, 0.2716, 0.5], ["Ge", "2a", 0, 0.5145, 0], ["B", "4c", 0.0587, 0.6744, 0.393], ["B", "4c", 0.218, 0.8131, 0.7973], ["O", "2b", 0, 0.5931, 0.5], ["O", "4c", 0.1064, 0.7583, 0.8333], ["O", "4c", 0.1372, 0.5993, 0.3042], ["O", "4c", 0.1642, 0.4157, 0.0257], ["O", "4c", 0.2165, 0.7702, 0.6074]], "relaxed_in": "r²SCAN", "starting_structure": "a guess, made by putting other elements into another crystal's structure, with its cell estimated from like compounds, by learned potentials and a fit to DFT's volumes"}, "ground_state": {"method": "r²SCAN", "program": "dft", "energy_above_hull_meV_per_atom": 0, "magnetic_order": "none"}, "notes_on_the_results": {"notes": ["Holes, whose edge lies at Γ: 5.62 mₑ at 2° from the normal to the bc plane, 88 along b and 180 at 2° from c, with a harmonic mean of 15.4. Their density-of-states mass, with all bands and valleys, is 22.3 mₑ. At the edge's own wavevector, the next band lies 0.68 eV lower. Among the states within 0.1 eV of the edge, that vertical distance falls to about 0.46 eV."], "on_the_method": {"known_error": "We have no test on bands as narrow as its holes', whose masses depend strongly on the functional, and whose real carriers often hop as small polarons, while in our tests the electrons' masses of 12 semiconductors were 8% off HSE06's."}}, "run_times": {"this_property": ["r²SCAN single point with band energies, 5 runs (16 atoms, 48 k-points): from 8 s (bands at 68 k-points) to 30 s (bands at 320 k-points) on 16 vCPUs (AMD EPYC), summing to 1.8 min.", "r²SCAN single point with band energies, 2 runs (16 atoms, 48 k-points): 39 s (bands at 1 k-point) and 62 s (bands at 34 k-points) on 4 vCPUs (Intel Xeon).", "BoltzTraP2, band interpolation and Boltzmann transport (16 atoms, 2 bands, 481 irreducible k-points): 18 s on 4 vCPUs (AMD EPYC).", "Together these used 37 vCPU-minutes."]}}